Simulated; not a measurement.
{"property": "energy of a planar fault", "host": "Cu3Pd", "host_structure": "L1₂", "fault": "coherent twin boundary on (1 1 1)", "series": ["The coherent twin boundary on (1 1 1) in L1₂ crystals", "Planar faults in L1₂ Cu3Pd"], "definition": "The energy is the excess over the perfect crystal, for each unit of the fault's area. The crystal is mirrored across the boundary. A negative energy means that the faulted crystal lies below the perfect one.", "method": "r²SCAN, with plane waves and PAW, in a periodic cell of 64 atoms with no vacuum, and two boundaries in its 34 Å. The learned potential PET-MAD relaxed 4 shaken starts, and 4 in cells doubled in the plane. r²SCAN relaxed the ideal structure, the potential's lowest and a shake of the best, with the atoms and the cell's third vector free. No atom was added or removed. The plane waves faded out smoothly about a cutoff of 450 eV, with Gaussian smearing of 0.2 eV, and energies are taken to zero width. It was relaxed on 8×8×2 k-points, and its energy is on 16×16×3. The DFT code's search for lower electronic states ran on each final structure, on the coarser mesh, and included magnetic ones. PBEsol, RPBE and LDA repeated it as single points on r²SCAN's structures, at 360, 360 and 360 eV. The structures were scaled by 0.995 for PBEsol, 1.024 for RPBE and 0.984 for LDA, which brings the pure host to that functional's own volume. There is no spin–orbit coupling, and no vibration or temperature. Neighbours are listed out to 3.17 Å, or to 1.22 times the nearest one's distance if that is more.", "known_errors": "Boundaries of this sort haven't been checked against measurements. Cells half as long again moved 14 faults' energies by 1.2 mJ/m² (0.5%) on average, and at most by 9 (2.5%). A search with about three times the starts changed none of 19 boundaries drawn at random. A metal's expansion is an estimate, corrected by the finer mesh's stress and a guessed stiffness, and can differ by 0.05 Å from its relaxed structure's.", "fault_energy_mJ_per_m2": {"r2SCAN": -15.3, "PBEsol": -8.7, "RPBE": -8.0, "LDA": -12.0}, "agreement": "The methods agree on the sign. They span 7.3, or 66% of their mean size.", "at_the_fault_r2SCAN": {"energy_for_each_cell_of_the_plane_meV": -22.3, "area_of_that_cell_ang2": 23.36, "on_the_coarser_mesh_mJ_per_m2": -13.3, "expansion_along_the_normal_ang": -0.02, "nearest_inequivalent_atoms": [{"element": "Pd", "height_ang": -4.23, "neighbours_ang": "3 Cu at 2.589, 9 Cu at 2.596", "bader_charge_e": -0.39}, {"element": "Cu", "height_ang": -4.23, "neighbours_ang": "4 Cu at 2.590, 2 Cu at 2.595, 3 Pd at 2.597, 2 Cu at 2.602, 1 Pd at 2.606", "bader_charge_e": 0.13}, {"element": "Cu", "height_ang": -2.12, "neighbours_ang": "4 Cu at 2.588, 1 Pd at 2.589, 4 Cu at 2.596, 3 Pd at 2.597", "bader_charge_e": 0.13}, {"element": "Pd", "height_ang": -2.1, "neighbours_ang": "6 Cu at 2.597, 6 Cu at 2.604", "bader_charge_e": -0.38}, {"element": "Cu", "height_ang": 0.0, "neighbours_ang": "2 Cu at 2.526, 4 Cu at 2.587, 2 Pd at 2.597, 2 Pd at 2.602, 2 Cu at 2.667", "bader_charge_e": 0.12}, {"element": "Pd", "height_ang": 0.0, "neighbours_ang": "12 Cu at 2.597", "bader_charge_e": -0.38}]}, "starts_on_the_coarser_mesh_r2SCAN": [{"start": "the ideal structure", "atoms": 64, "energy_mJ_per_m2": -13.3, "sideways_move_from_the_ideal_ang": 0.0, "ended": "as the one given"}, {"start": "the potential's lowest", "atoms": 64, "energy_mJ_per_m2": -13.4, "sideways_move_from_the_ideal_ang": 0.0}, {"start": "a shake of the best", "atoms": 64, "energy_mJ_per_m2": -13.4, "sideways_move_from_the_ideal_ang": 0.0}], "perfect_crystal_r2SCAN": {"space_group": "Pm-3m (221)", "unstrained_cell_to_which_the_indices_refer": {"a_ang": 3.672, "b_ang": 3.672, "c_ang": 3.672, "alpha": 90.0, "beta": 90.0, "gamma": 90.0}, "bulk_modulus_at_fixed_shape_and_sites_GPa": 168, "atoms": [{"element": "Cu", "neighbours_ang": "8 Cu at 2.597, 4 Pd at 2.597", "bader_charge_e": 0.13}, {"element": "Pd", "neighbours_ang": "12 Cu at 2.597", "bader_charge_e": -0.39}]}, "structure_r2SCAN": {"space_group": "P6_3/mmc (194)", "cell_ang": [[5.194, 0.0, 0.0], [2.597, 4.498, 0.0], [0.0, 0.0, 33.884]], "atoms_ang": ["Pd 5.194 2.998 0.032", "Cu 1.298 0.750 0.032", "Cu 2.597 2.998 0.032", "Cu 3.895 0.750 0.032", "Pd 2.597 1.499 2.153", "Cu 6.492 3.748 2.152", "Cu 5.194 1.499 2.152", "Cu 3.895 3.748 2.152", "Pd 0.000 0.000 4.270", "Cu 3.898 2.250 4.271", "Cu 2.597 -0.003 4.271", "Cu 1.296 2.250 4.271", "Pd 5.194 2.998 6.405", "Cu 1.299 0.750 6.380", "Cu 2.597 2.998 6.380", "Cu 3.894 0.750 6.380", "Cu 3.860 3.768 8.503", "Cu 5.194 1.459 8.503", "Cu 6.527 3.768 8.503", "Pd 2.597 1.499 8.503", "Cu 3.894 0.750 10.625", "Cu 2.597 2.998 10.625", "Cu 1.299 0.750 10.625", "Pd 5.194 2.998 10.601", "Cu 1.296 2.250 12.735", "Cu 2.597 -0.003 12.735", "Cu 3.898 2.250 12.735", "Pd 0.000 0.000 12.736", "Cu 3.895 3.748 14.854", "Cu 5.194 1.499 14.854", "Cu 6.492 3.748 14.854", "Pd 2.597 1.499 14.852", "Cu 3.895 0.750 16.974", "Cu 2.597 2.998 16.974", "Cu 1.298 0.750 16.974", "Pd 5.194 2.998 16.974", "Cu 1.299 2.249 19.093", "Cu 2.597 0.000 19.093", "Cu 3.895 2.249 19.093", "Pd 0.000 0.000 19.095", "Cu 3.898 3.747 21.213", "Cu 5.194 1.502 21.213", "Cu 6.489 3.747 21.213", "Pd 2.597 1.499 21.212", "Cu 3.896 0.749 23.322", "Cu 2.597 2.999 23.322", "Cu 1.298 0.749 23.322", "Pd 5.194 2.998 23.347", "Cu 1.334 2.229 25.445", "Cu 2.597 0.041 25.445", "Cu 3.860 2.229 25.445", "Pd 0.000 0.000 25.445", "Pd 5.194 2.998 27.542", "Cu 1.298 0.749 27.567", "Cu 2.597 2.999 27.567", "Cu 3.896 0.749 27.567", "Pd 2.597 1.499 29.678", "Cu 6.489 3.747 29.676", "Cu 5.194 1.502 29.676", "Cu 3.898 3.747 29.676", "Pd 0.000 0.000 31.794", "Cu 3.895 2.249 31.796", "Cu 2.597 0.000 31.796", "Cu 1.299 2.249 31.796"]}, "run_times": ["r²SCAN relaxation of the perfect crystal, in the DFT code (4 atoms): 22 s on 8 vCPUs (AMD EPYC).", "a search of a boundary's structures on the learned potential PET-MAD (64 atoms): 51 s on 16 vCPUs (AMD EPYC).", "r²SCAN relaxation of a fault, with single points of it and of the perfect crystal, in the DFT code (64 atoms): 2,850 s on 16 vCPUs (AMD EPYC 9755).", "PBEsol search for the perfect crystal's volume, in the DFT code (4 atoms): 15 s on 8 vCPUs (Intel Xeon).", "PBEsol single points on r²SCAN's structures, in the DFT code (64 atoms): 717 s on 16 vCPUs (Intel Xeon 6975P-C).", "RPBE search for the perfect crystal's volume, in the DFT code (4 atoms): 21 s on 8 vCPUs (Intel Xeon).", "RPBE single points on r²SCAN's structures, in the DFT code (64 atoms): 731 s on 16 vCPUs (Intel Xeon 6975P-C).", "LDA search for the perfect crystal's volume, in the DFT code (4 atoms): 13 s on 8 vCPUs (Intel Xeon).", "LDA single points on r²SCAN's structures, in the DFT code (64 atoms): 492 s on 16 vCPUs (AMD EPYC 9755)."]}